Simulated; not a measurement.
{"film": "amorphous In–Zn oxide (In:Zn = 1:5)", "defect": "an oxygen vacancy", "series": "Oxygen vacancies in amorphous In–Zn oxide (In:Zn = 1:5), from site to site", "method": "Plane-wave PAW DFT in our DFT code, at the one k-point (¼, ¼, ¼) and at the film's own fixed lattice. r²SCAN found the structures, with the middle of a smooth cutoff at 330 eV in the searches and then at 540 eV. HSE06, DD-PBE0 and HISS are single points at those structures, at 510 eV. DD-PBE0 has 1/ε∞ = 0.253 of exact exchange, by the film's calculated ε∞, and HISS is a double range-separated hybrid. An even number of electrons was relaxed without spin, and then tested for a lower magnetic state in r²SCAN, but in the hybrids only at saddles with a narrow gap. \"HSE06, relaxed\" is no single point, but has each structure converged again in HSE06. At each charge DFT relaxed starting structures about the site, and for a full shell that stayed there a learned potential proposed more. The lowest form at the site was taken, which needn't be the lowest in the cell. Where hops were searched, it then settled, step by step, into any lower minimum that it reaches with its electrons kept, either over less than 0.2 eV or, if that minimum is no hop away, by a way no higher than its lowest hop. Values are for the settled form unless they say otherwise. A vacancy lies at that O site of the perfect film which is left over when all O are matched to those by the least movement, so it can move while trapped electrons stay on some of the same metals. An ionised one often settles at another site, and its main level then includes that move. Annealing, which wasn't done, would let an ionised one find lower sites and the glass close up further about it, and so raise its levels. A hop moves an O or H by over 1.5 Å to another site, or changes what an H is bonded to. It keeps any trapped electrons at every minimum and saddle on its way, and in r²SCAN has a barrier back of at least 0.15 eV. Its barrier is r²SCAN's highest saddle over the start, with no zero-point energy or correction for images. Where it has several, those within 0.1 eV of that one were tested too, and some lower ones, as where its prefactor is large. Its rate adds the waiting time over any of them that lengthens the wait by a quarter or more in some method. An untested one may still be the slowest. A rate is along that one way, and counts no time in any minimum but the start. A hop's end may fall further. A single hop may be undone, so these aren't the activation energies of diffusion. Climbing-image nudged elastic bands (NEBs) ran towards the likeliest neighbouring minima. A saddle was sought at each hump, and any that converged was relaxed down both sides, until saddles, or NEBs with no hump, joined the two ends, or a few rounds had run. The lowest hops found are given, with each sort of end in turn. Rates are from harmonic transition-state theory with quantum modes and no thermal expansion, times Skodje and Truhlar's tunnelling factor for a parabolic barrier. A prefactor is one saddle's rate divided by exp(−barrier/kT), so it includes the zero-point energy, which the barrier leaves out. Every method's rate has r²SCAN's prefactor, in which any other mode within 15 cm⁻¹ of zero counts as 15. The modes are the whole cell's, at the lower cutoff. Structures and charges are r²SCAN's. In, Ga and Zn count as bonded to O within 2.65, 2.35 and 2.5 Å, and to H within 2.45, 2.2 and 2.25. A bond to O is broken or made if it passes that by 0.15 Å on both sides. Coordinates are in Å from the O, the vacant site, the H or the middle of two H.", "film's_making": "The film is modelled by 6 cubic, periodic and stoichiometric cells of 150 atoms, with no surface and no hydrogen of their own. A learned potential cooled each from a melt, at 30 K/ps from 1,900 to 700 K, at no pressure. Most compositions were cooled more slowly, but those like this one then tend to crystallise. 2 more of this film's cells were dropped for beginning to crystallise. r²SCAN relaxed the cells to zero pressure, though a cube keeps a shear stress of about 1 GPa, and aged them: it put a vacancy (neutral, and +2) or a proton at each O, or a hydride beside each metal atom, relaxed, undid that and relaxed again, and kept any form that was over 0.04 eV lower with no O–O or metal–metal bond. A wider search can still find lower ones. A sputtered or ALD film isn't made so, and its structure may differ.", "known_errors": "At 34 sites r²SCAN's search was repeated with twice the effort and another seed. Of their 50 lowest barriers, 37 stayed within 0.05 eV. The rest moved by a median of 24%, and three several-fold, mostly as the defect began in another form. At the full cutoff and with opposite finite differences, 12 hops' r²SCAN prefactors moved by 0.08 of a decade (root mean square; 20%), but the harmonic approximation itself wasn't tested. Converged again in cells eight times as large, in r²SCAN at the lower cutoff, 61 barriers moved by 0.10 eV (root mean square; 12% of their mean), and most where the defect rearranges the film widely. Nine more had saddles whose filled level lay over r²SCAN's conduction edge or within 0.3 eV of it, and at least four of those ionised. Even with their electrons kept at the defect, the nine fell by 25% on average (17% in HSE06 at those structures), and two by over 75%. At the same structures, 31 r²SCAN barriers differed in VASP by 0.05 eV (root mean square; 6%). Against the RPA at the same structures, 36 barriers of defects with H were on average 12% lower in r²SCAN, and 7 to 8% in HSE06 and DD-PBE0, while HISS's scattered by 12%. For 24 of bare vacancies, the root mean square difference was 5% in HSE06 and DD-PBE0, 10% in r²SCAN and 14% in HISS. ", "lab_check": "We found no measured barrier or rate that is known to be this defect's, so these values are unchecked. Models of films' anneals and transistors' drift that were built on like calculations have missed their tests against measurements.", "cell": {"atoms": "In12 Zn60 O78", "side_Å": 12.29, "film's_density_g/cm³": 5.92}, "site": "cell 4, site 113 (Zn4), an O that was chosen at random, apart from its cell's others", "charges": [{"charge": "+2", "start": {"vacant_O_site_in_the_perfect_film": {"its_metals_(and_how_many_O_each_has)": "Zn at 1.94 Å (4 O), Zn at 1.94 Å (4 O), Zn at 2.03 Å (4 O), Zn at 2.14 Å (5 O)", "Bader_charge_e": -1.3, "electron's_potential_energy_over_the_mean_at_O_eV": 0.49}}, "search": "10 relaxations at neighbouring places, 23 NEBs and 22 saddles, after pooling with another search in this cell", "hops": [{"hop": "the vacancy moves", "saddles_on_the_way": 2, "film's_change": {"furthest_move": "O by 1.95 Å", "move_over_0.5_Å": "4 O and 3 Zn", "bonds_broken": "4 Zn–O", "bonds_made": "4 Zn–O"}, "saddle": {"its_unstable_mode_moves_most": "O", "moving_O's_metals": "Zn at 1.86 Å (4 O), Zn at 1.92 Å (4 O), Zn at 1.92 Å (4 O)", "atoms_within_3.5_Å_of_the_moving_O_xyz": "O 0.00 0.00 0.00; Zn -0.78 -0.98 1.37; Zn 1.12 0.03 -1.56; Zn -0.41 1.87 -0.15; O 0.28 -1.71 -2.05; Zn -1.58 -1.34 -1.76; O 0.17 1.98 -1.97; O 0.52 -2.49 1.55; O -0.39 0.12 3.02; O -2.47 1.91 -0.14; Zn 0.66 -3.00 -0.61; Zn -3.16 0.40 0.63; O -0.34 2.94 1.44; Zn 2.93 1.09 1.30; O -2.69 -1.05 1.85", "imaginary_wavenumber_cm⁻¹": 135}, "end": {"metals_about_the_emptied_site": "Zn4"}, "end_over_the_start_eV": {"r²SCAN": -0.32, "HSE06": -0.28, "DD-PBE0": -0.28, "HISS": -0.26, "HSE06, relaxed": -0.28}, "barrier_eV": {"r²SCAN": 0.29, "HSE06": 0.32, "DD-PBE0": 0.32, "HISS": 0.31, "HSE06, relaxed": 0.31}, "barrier's_range_across_methods": {"eV": 0.03, "percent_of_their_mean": 11}, "zero-point_change_eV": -0.01, "other_saddles_that_slow_it": [{"over_r²SCAN's_highest_eV": {"r²SCAN": -0.09, "HSE06": -0.13, "DD-PBE0": -0.12, "HISS": -0.09}, "imaginary_wavenumber_cm⁻¹": 79, "zero-point_change_eV": -0.01, "prefactor_THz": {"100 °C": 6.8, "250 °C": 6.7, "400 °C": 6.7}}], "rates": {"100 °C": {"prefactor_THz": 64.0, "log10_of_the_rate_per_second": {"r²SCAN": 9.8, "HSE06": 9.4, "DD-PBE0": 9.5, "HISS": 9.5, "HSE06, relaxed": 9.5}, "range_in_decades": 0.3}, "250 °C": {"prefactor_THz": 70.0, "log10_of_the_rate_per_second": {"r²SCAN": 10.7, "HSE06": 10.5, "DD-PBE0": 10.6, "HISS": 10.5, "HSE06, relaxed": 10.6}, "range_in_decades": 0.2}, "400 °C": {"prefactor_THz": 72.0, "log10_of_the_rate_per_second": {"r²SCAN": 11.2, "HSE06": 11.1, "DD-PBE0": 11.1, "HISS": 11.0, "HSE06, relaxed": 11.2}, "range_in_decades": 0.2}}, "notes": ["Its rates count the other saddle given too, while the barrier and the prefactor beside them are those of r²SCAN's highest alone. A height over it is from single points at both saddles, as the search left them, with spin tested only at a narrow gap. Relaxed HSE06 takes HSE06's."]}, {"hop": "the vacancy moves", "saddles_on_the_way": 2, "at_the_highest": "a rearrangement on the way", "film's_change": {"furthest_move": "O by 2.19 Å", "move_over_0.5_Å": "5 O and 5 Zn", "bonds_broken": "6 Zn–O", "bonds_made": "8 Zn–O"}, "saddle": {"its_unstable_mode_moves_most": "O", "moving_O's_metals": "Zn at 1.86 Å (3 O), Zn at 1.95 Å (4 O), In at 2.37 Å (6 O)", "atoms_within_3.5_Å_of_the_moving_O_xyz": "O 0.00 0.00 0.00; Zn 0.72 1.60 0.63; Zn -0.38 0.15 -1.91; In -0.30 -0.76 2.23; O -1.42 -2.29 0.79; O 0.57 1.23 2.47; Zn -2.64 -0.77 0.73; Zn -2.10 1.92 -0.70; O -2.12 0.38 2.30; O 1.10 0.94 -2.80; O -1.51 -1.29 -2.50; Zn 1.98 -2.17 -1.28; Zn -1.21 -2.81 -1.26; O -3.24 0.37 -0.71; O 1.05 3.25 -0.13; Zn 1.66 2.47 -1.81", "imaginary_wavenumber_cm⁻¹": 66}, "end": {"metals_about_the_emptied_site": "Zn4"}, "end_over_the_start_eV": {"r²SCAN": 0.94, "HSE06": 1.04, "DD-PBE0": 1.04, "HISS": 1.13}, "barrier_eV": {"r²SCAN": 1.1, "HSE06": 1.23, "DD-PBE0": 1.23, "HISS": 1.37, "HSE06, relaxed": 1.23}, "barrier's_range_across_methods": {"eV": 0.27, "percent_of_their_mean": 22}, "zero-point_change_eV": -0.04, "other_saddles_that_slow_it": [{"over_r²SCAN's_highest_eV": {"r²SCAN": -0.04, "HSE06": -0.03, "DD-PBE0": -0.03, "HISS": 0.0}, "imaginary_wavenumber_cm⁻¹": 93, "zero-point_change_eV": -0.05, "prefactor_THz": {"100 °C": 80.0, "250 °C": 70.0, "400 °C": 66.0}}], "rates": {"100 °C": {"prefactor_THz": 78.0, "log10_of_the_rate_per_second": {"r²SCAN": -1.1, "HSE06": -2.9, "DD-PBE0": -2.9, "HISS": -5.0, "HSE06, relaxed": -2.9}, "range_in_decades": 3.9}, "250 °C": {"prefactor_THz": 73.0, "log10_of_the_rate_per_second": {"r²SCAN": 3.1, "HSE06": 1.8, "DD-PBE0": 1.8, "HISS": 0.3, "HSE06, relaxed": 1.8}, "range_in_decades": 2.8}, "400 °C": {"prefactor_THz": 71.0, "log10_of_the_rate_per_second": {"r²SCAN": 5.4, "HSE06": 4.4, "DD-PBE0": 4.4, "HISS": 3.3, "HSE06, relaxed": 4.4}, "range_in_decades": 2.2}}, "notes": ["At the end, relaxing in HSE06 led to another structure, with a move of 0.6 Å, so that has no value.", "Its rates count the other saddle given too, while the barrier and the prefactor beside them are those of r²SCAN's highest alone. A height over it is from single points at both saddles, as the search left them, with spin tested only at a narrow gap. Relaxed HSE06 takes HSE06's."]}, {"hop": "the vacancy moves", "saddles_on_the_way": 3, "film's_change": {"furthest_move": "O by 1.83 Å", "move_over_0.5_Å": "5 O and 5 Zn", "bonds_broken": "1 In–O and 5 Zn–O", "bonds_made": "1 In–O and 7 Zn–O"}, "saddle": {"its_unstable_mode_moves_most": "O", "moving_O's_metals": "Zn at 1.83 Å (4 O), Zn at 1.89 Å (4 O), Zn at 2.31 Å (5 O), Zn at 2.33 Å (4 O)", "atoms_within_3.5_Å_of_the_moving_O_xyz": "O 0.00 0.00 0.00; Zn -1.66 -0.42 -0.65; Zn 0.71 1.75 0.09; Zn 2.02 -0.60 -0.93; Zn 0.14 0.45 2.28; O 1.49 -0.90 2.10; O 2.58 1.14 0.04; Zn 1.04 -2.62 0.84; O 1.31 -2.44 -1.02; O -0.10 2.35 1.79; O -2.67 1.35 -0.74; O 1.92 0.55 -2.60; In -0.03 0.66 -3.26; O -2.57 -2.09 -0.71; Zn 2.96 0.42 1.80", "imaginary_wavenumber_cm⁻¹": 111}, "end": {"metals_about_the_emptied_site": "InZn3"}, "end_over_the_start_eV": {"r²SCAN": 0.94, "HSE06": 1.01, "DD-PBE0": 1.01, "HISS": 1.15, "HSE06, relaxed": 1.0}, "barrier_eV": {"r²SCAN": 1.16, "HSE06": 1.26, "DD-PBE0": 1.26, "HISS": 1.44, "HSE06, relaxed": 1.25}, "barrier's_range_across_methods": {"eV": 0.28, "percent_of_their_mean": 22}, "zero-point_change_eV": -0.06, "rates": {"100 °C": {"prefactor_THz": 270.0, "log10_of_the_rate_per_second": {"r²SCAN": -1.3, "HSE06": -2.6, "DD-PBE0": -2.6, "HISS": -5.0, "HSE06, relaxed": -2.5}, "range_in_decades": 3.7}, "250 °C": {"prefactor_THz": 240.0, "log10_of_the_rate_per_second": {"r²SCAN": 3.2, "HSE06": 2.2, "DD-PBE0": 2.2, "HISS": 0.5, "HSE06, relaxed": 2.3}, "range_in_decades": 2.7}, "400 °C": {"prefactor_THz": 220.0, "log10_of_the_rate_per_second": {"r²SCAN": 5.6, "HSE06": 4.9, "DD-PBE0": 4.9, "HISS": 3.6, "HSE06, relaxed": 5.0}, "range_in_decades": 2.1}}}]}, {"charge": "0", "start": {"vacant_O_site_in_the_perfect_film": {"its_metals_(and_how_many_O_each_has)": "Zn at 1.94 Å (4 O), Zn at 1.94 Å (4 O), Zn at 2.03 Å (4 O), Zn at 2.14 Å (5 O)", "Bader_charge_e": -1.3, "electron's_potential_energy_over_the_mean_at_O_eV": 0.49}, "trapped_electrons": {"of_the_highest_filled_level": "Zn with 3 O has 16% (and gains 0.46 e), Zn with 3 O has 14% (and gains 0.42 e), Zn with 3 O has 9% (and gains 0.21 e)", "closest_of_those_metals": "Zn–Zn at 2.43 Å, against 2.64 in the perfect film"}}, "search": "11 relaxations at neighbouring places, 13 NEBs and 11 saddles", "ionising": "It can give electrons to the conduction band. In r²SCAN the lowest such way found has its top 0.24 eV over the start. That is only an upper bound, and has no rate, since the band lies well over its true edge at this k-point. That way is lower than any hop that was found at this charge, so in r²SCAN it would probably ionise first.", "hops": [{"hop": "the vacancy moves", "saddles_on_the_way": 1, "at_the_highest": "a rearrangement on the way", "film's_change": {"furthest_move": "O by 3.04 Å", "move_over_0.5_Å": "1 O", "bonds_broken": "3 Zn–O", "bonds_made": "3 Zn–O"}, "saddle": {"its_unstable_mode_moves_most": "O", "moving_O's_metals": "Zn at 1.92 Å (4 O), Zn at 1.93 Å (3 O), Zn at 1.96 Å (4 O), Zn at 2.31 Å (4 O)", "atoms_within_3.5_Å_of_the_moving_O_xyz": "O 0.00 0.00 0.00; Zn -0.34 -0.82 -1.70; Zn 1.45 0.39 1.21; Zn -1.75 0.85 -0.22; Zn 1.61 1.21 -1.12; O 1.24 -0.15 -2.49; O -1.58 1.08 -2.12; O 2.59 -1.23 0.67; O 0.69 -0.01 2.92; O -1.96 2.05 1.26; O -3.02 -0.71 -0.27; Zn -2.46 -1.82 1.18; O -1.36 -2.39 -2.08; O -1.97 -0.73 2.79", "imaginary_wavenumber_cm⁻¹": 123}, "end": {"trapped_electrons": {"of_the_highest_filled_level": "Zn with 3 O has 14% (and gains 0.48 e), Zn with 3 O has 12% (and gains 0.35 e), Zn with 3 O has 10% (and gains 0.25 e), Zn with 3 O has 5% (and gains 0.15 e)", "closest_of_those_metals": "Zn–Zn at 2.44 Å, against 2.73 in the perfect film"}, "metals_about_the_emptied_site": "Zn4"}, "end_over_the_start_eV": {"r²SCAN": 0.36, "HSE06": 0.38, "DD-PBE0": 0.38, "HISS": 0.4}, "barrier_eV": {"r²SCAN": 0.86, "HSE06": 0.9, "DD-PBE0": 0.91, "HISS": 0.91, "HSE06, relaxed": 0.88}, "barrier's_range_across_methods": {"eV": 0.05, "percent_of_their_mean": 6}, "zero-point_change_eV": 0.02, "rates": {"100 °C": {"prefactor_THz": 4.2, "log10_of_the_rate_per_second": {"HSE06": 0.5, "DD-PBE0": 0.4, "HISS": 0.3, "HSE06, relaxed": 0.7}, "range_in_decades": 0.4}, "250 °C": {"prefactor_THz": 4.9, "log10_of_the_rate_per_second": {"HSE06": 4.0, "DD-PBE0": 3.9, "HISS": 3.9, "HSE06, relaxed": 4.2}, "range_in_decades": 0.3}, "400 °C": {"prefactor_THz": 5.2, "log10_of_the_rate_per_second": {"HSE06": 6.0, "DD-PBE0": 5.9, "HISS": 5.9, "HSE06, relaxed": 6.1}, "range_in_decades": 0.2}}, "notes": ["At the saddle, in r²SCAN, the highest filled level lies over the conduction edge or within 0.3 eV of it, so in a larger cell the band may take its electrons.", "At the end, relaxing in HSE06 led to another structure, with a move of 0.6 Å, so that has no value."]}], "notes": ["At the start, in r²SCAN, the highest filled level lies over the conduction edge or within 0.3 eV of it, so in a larger cell the band may take its electrons."]}], "note_on_the_runs": "A run of rough relaxations has up to four, with the time of all and the steps of the longest.", "run_times": ["rough r²SCAN relaxations of a search, in our DFT code, 6 runs (149 atoms): 209 to 420 s each on 4 vCPUs (AMD EPYC, Intel Xeon).", "rough r²SCAN bands, with their saddles and descents, in our DFT code, 24 runs (149 atoms): 63 to 3,167 s each on 8 vCPUs (AMD EPYC, Intel Xeon).", "rough r²SCAN bands, with their saddles and descents, in our DFT code, 12 runs (149 atoms): 142 to 1,099 s each on 4 vCPUs (AMD EPYC, Intel Xeon).", "a rough r²SCAN saddle and its descents, in our DFT code (149 atoms): 320 s on 4 vCPUs (AMD EPYC 9755).", "r²SCAN saddle search and single point, in our DFT code, 5 runs (149 atoms): 189 to 510 s each on 8 vCPUs (AMD EPYC, AMD EPYC 9755, Intel Xeon).", "single points in HSE06, DD-PBE0, HISS, with the search for lower states, in our DFT code, 8 runs (149 atoms): 34 to 108 s each on one H100.", "HSE06 saddle search and single point, in our DFT code, 4 runs (149 atoms): 26 to 64 s each on one H100.", "r²SCAN relaxation and single point, in our DFT code, 4 runs (149 atoms): 192 to 422 s each on 8 vCPUs (AMD EPYC 9755, Intel Xeon).", "HSE06 relaxation and single point, in our DFT code, 4 runs (149 atoms): 20 to 43 s each on one H100.", "the whole cell's rough r²SCAN force constants, by finite differences, in our DFT code, 8 runs (149 atoms): 134 to 183 s each on one H100.", "single points in r²SCAN, HSE06, DD-PBE0, HISS, with the search for lower states, in our DFT code, 4 runs (149 atoms): 40 to 51 s each on one H100."]}